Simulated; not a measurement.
{"reaction": "RuO4 + Si2H6 → RuO2(SiH3O)2", "what": "[3+2] addition in the gas: the Si–SiH3 bond of Si2H6 splits between two oxo ligands, which reduces the Ru.", "about": "One reaction of two uncharged molecules in the gas. The first is a precursor for atomic layer or chemical vapour deposition, a fragment of one or the product of its earlier exchanges, and the other a co-reactant, etchant, by-product or radical that it may meet. Such reactions run where doses overlap, and are only analogues of those on a surface. The reaction was listed by rule, so the same pair may react faster in another way, and its molecules may never have been made. Each is taken as a monomer, though some, such as BH3 and many of Al's, dimerise. Formulas show which atoms are joined, and no multiple bonds.", "method": {"program": "PySCF 2.15.1, in Gaussian basis sets with density fitting. Elements beyond Kr have scalar-relativistic core potentials, and lighter ones no relativity.", "search": "The learned potential OrbMol-v2 searched each molecule's shapes, conformers and spins. It sought the path from random guesses with the bonds half made, and by drawing the free molecules together, and followed each saddle down on both sides. Isomers of one complex are taken to interconvert freely.", "structures": "The lowest few forms of each molecule and the lowest path's saddles were relaxed in ωB97X-D3(BJ), in def2-TZVP with def2-SVP on C and H. So were that path's intermediates, and the reactants' complex and the deepest one where the potential binds them by over 34 kJ/mol, in one whole spin. That functional also gave the harmonic vibrations (by finite differences), the dipoles, the Mayer bond orders and the Hirshfeld charges, whose free atoms are spherical, spin-restricted Hartree–Fock ones.", "energies": "Single points on those structures in def2-TZVPD, with no counterpoise correction. ωB97M-V is the main method, and each molecule has the spin that is lowest in it. Open shells are unrestricted, and so is a singlet saddle, pair's complex or molecule with a partly filled d shell, where ωB97X-D3(BJ) finds that lower. Those states were tested for stability only in that functional, from which the others start. The d⁰ molecules of Cr, Ru and Os were tested too, unless a doubt says otherwise, but are taken as open shells only where all four functionals prefer that by 8 kJ/mol or more, since exact exchange favours it. Other singlet molecules are restricted and untested. r²SCAN has no exact exchange, and usually puts barriers too low. Spin–orbit coupling is left out, but for the levels of free O, OH and halogen atoms, which are from separate first-order PBE0 runs in our DFT code.", "CCSD(T)": "On restricted Hartree–Fock orbitals with a frozen core, in def2-TZVPP, plus MP2's change on going to def2-QZVPP. It isn't extrapolated to a complete basis. Transition metals' outer s and p shells, and the d shells of Ga to Br and In to I, are correlated in these valence bases with no counterpoise correction, which overbinds their saddles and complexes (by up to 26 kJ/mol, or 39%, in a few tests in MP2).", "thermal_terms": "Ideal gases at 1 bar, of rigid rotors with unscaled harmonic vibrations, each in one conformer. The entropy of modes under about 100 cm⁻¹ is damped by Grimme's formula. All the methods share these terms."}, "known_errors": ["Against measurements on small molecules, ωB97M-V missed three of our five marks. Its reaction enthalpies are off by 7 kJ/mol on average (8%) in 27 cases with no transition metal, which passed, and by 20 (24%) in 14 with one, which missed. Its 16 rates of abstraction are off threefold on average, which passed. Its 12 other rates are off twentyfold, and their changes between like cases by 106%, which missed. The worst are its only two of transition metals: Ti(NMe2)4 with NH3 is ten million times too slow, for no known reason, and Fe(CO)4 with H2, which changes spin, 20,000 times too fast. Its 20 activation energies are off by 7 kJ/mol (42%), which missed. In that order CCSD(T), which lacks that Ti case, is off by 6%, 16%, elevenfold, eightfold and 21%. Four more cases have no calculated rate. Nearly all the rates are of silanes and germanes, and none is of Mo, W, Ru, Rh or Ir, nor of an exchange between centres, a silylation, an addition to an oxo or a transfer of O.", "In 47 random cases with a rate, most of them small, a separate search from other random starts gave one over ten times higher in 1 (2%), by 300,000 times, and over ten times lower in 2.", "DFT refines only the potential's lowest saddle for a stage, unless that fails. "], "molecules": {"RuO4": {"spin": "singlet", "charges_e": ["Ru +1.07"], "dipole_D": 0.0, "symmetry_number": 12}, "Si2H6": {"spin": "singlet", "reacting_bonds": ["Si–Si 2.33 Å, order 0.95"], "charges_e": ["Si +0.20"], "dipole_D": 0.0, "symmetry_number": 6}, "RuO2(SiH3O)2": {"spin": "singlet", "other_spins_over_it_kJ_mol": {"triplet": {"ωB97M-V": 35.0, "PW6B95-D3(BJ)": 28.3, "PBE0-D3(BJ)": 22.8, "r²SCAN-D4": 19.8}}, "reacting_bonds": ["Si–O 1.67 Å, order 1.00", "Si–O 1.68 Å, order 0.99"], "charges_e": ["Ru +0.93", "Si +0.39", "Si +0.36"], "dipole_D": 1.76, "symmetry_number": 1}}, "the_parted_bond_in_the_product": "Si–Si 4.26 Å, order 0.00", "reaction_enthalpy_at_298_K_kJ_mol": {"ωB97M-V": -444.0, "PW6B95-D3(BJ)": -397.6, "PBE0-D3(BJ)": -368.5, "r²SCAN-D4": -305.1, "CCSD(T)": -357.9, "range": "138.9 kJ/mol, 37% of their mean size", "signs": "agree"}, "of_which_zero_point_kJ_mol": 10.1, "reaction_entropy_at_298_K_J_mol_K": -131.4, "ωB97M-V_reaction_free_energy_at_1_bar_kJ_mol": {"100 °C": -393.8, "200 °C": -379.1, "300 °C": -364.3, "400 °C": -349.5}, "paths": [{"whole_spin": "singlet", "tries": 192, "path": "The lowest found, which DFT didn't confirm whole, so it has no rate. A lower one may exist.", "stages": [{"no_saddle_in_DFT": "The potential has one between the reactants' complex and the product. DFT converged no saddle from it.", "electronic_energy_of_the_potentials_saddle_over_the_free_reactants_kJ_mol": {"ωB97M-V": 72.4, "PW6B95-D3(BJ)": 51.0, "PBE0-D3(BJ)": 53.9, "r²SCAN-D4": 43.5, "range": "28.9 kJ/mol, 52% of their mean size", "signs": "agree"}}]}], "run_times": ["search over shapes, conformers and spins, with the learned potential OrbMol-v2, 3 runs (5 to 13 atoms): 16 to 76 s each on 4 vCPUs (AMD EPYC, Intel Xeon).", "ωB97X-D3(BJ) relaxations and vibrations, and single points in four functionals, in PySCF, 3 runs (5 to 13 atoms): 175 to 2,621 s each on 8 vCPUs (AMD EPYC).", "ωB97X-D3(BJ) relaxations and vibrations, and single points in four functionals, in PySCF (8 atoms): 60 s on 4 vCPUs (AMD EPYC).", "search for a reaction's path, with the learned potential OrbMol-v2, 2 runs (13 atoms): 121 to 523 s each on 16 vCPUs (AMD EPYC, Intel Xeon).", "ωB97X-D3(BJ) saddle search and vibrations, and single points in four functionals, in PySCF (13 atoms): 3,258 s on 8 vCPUs (Intel Xeon).", "CCSD(T) in a triple-zeta basis, and MP2 in that and a quadruple-zeta one, in PySCF (5 atoms): 329 s on 8 vCPUs (AMD EPYC).", "CCSD(T) in a triple-zeta basis, and MP2 in that and a quadruple-zeta one, in PySCF (8 atoms): 59 s on 4 vCPUs (AMD EPYC).", "CCSD(T) in a triple-zeta basis, and MP2 in that and a quadruple-zeta one, in PySCF (13 atoms): 3,413 s on 16 vCPUs (AMD EPYC)."]}